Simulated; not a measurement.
{"series": "NH₂ replaced by Br, on aminated monoclinic HfO₂(001), with 3.8 bridging NH₂ and 3.8 bridging OH per nm²", "what_changes": "the coverage", "about": "These values are gathered from the members' own records, and the series may have further members that aren't given here. A pair of members is compared in the methods that have both. The methods disagree on it if two put it in opposite orders, each by more than any stated margin, and it's otherwise too close to tell if one is within that margin. Signs are counted likewise. A percentage is null where the mean size is within the margin. Agreement between methods doesn't show that they're right.", "quantities": [{"quantity": "the mean energy of NH₂(surface) + HBr(g) → Br(surface) + NH₃(g), in eV"}, {"quantity": "the rise of the vacuum level over the slab's inside, in eV", "methods_and_checks": [{"for": ["0.9 per nm², or 1/4 for each (1×1) cell of the unreconstructed face", "1.9 per nm², or 1/2 for each (1×1) cell of the unreconstructed face", "2.8 per nm², or 3/4 for each (1×1) cell of the unreconstructed face"], "about": "r²SCAN+rVV10, on the lowest structures that a search on learned potentials and DFT's relaxations found. A mean or a change counts from the starting surface. RPBE, rev-vdW-DF2 and HSE06 are single points on the r²SCAN+rVV10 structures and lattice, and of those only rev-vdW-DF2 has dispersion. The cell keeps the untreated lattice, so a modified layer can be strained. Energies have no zero-point, thermal or spin–orbit terms, and none is a barrier. These values haven't been checked against measurements. A rebuilt layer's shift of levels depends on the structure that its search ended in, which all the methods share. In 76 such layers a second search moved it by a mean 22% (0.24 eV) in r²SCAN+rVV10, and by up to 2 eV, with a change of sign. It moved 78 plain overlayers' shifts by a mean 4%, and seven of those by 0.05 to 0.5 eV."}, {"for": ["3.8 per nm², or 1 for each (1×1) cell of the unreconstructed face"], "about": "r²SCAN+rVV10, on the lowest structures that a search on learned potentials and DFT's relaxations found. A mean or a change counts from the starting surface. RPBE, rev-vdW-DF2 and HSE06 are single points on the r²SCAN+rVV10 structures and lattice, and of those only rev-vdW-DF2 has dispersion. The cell keeps the untreated lattice, so a modified layer can be strained. Energies have no zero-point, thermal or spin–orbit terms, and none is a barrier. These values haven't been checked against measurements. "}], "members": [{"member": "0.9 per nm², or 1/4 for each (1×1) cell of the unreconstructed face", "note": "Its own record lists a doubt.", "r²SCAN+rVV10": -0.07, "RPBE": -0.06, "rev-vdW-DF2": -0.09, "HSE06": -0.04}, {"member": "1.9 per nm², or 1/2 for each (1×1) cell of the unreconstructed face", "note": "Its own record lists a doubt.", "RPBE": 0.71, "rev-vdW-DF2": 0.66, "HSE06": 0.76}, {"member": "2.8 per nm², or 3/4 for each (1×1) cell of the unreconstructed face", "note": "Its own record lists a doubt.", "RPBE": 1.39, "rev-vdW-DF2": 1.32, "HSE06": 1.46}, {"member": "3.8 per nm², or 1 for each (1×1) cell of the unreconstructed face", "note": "Its own record lists a doubt.", "r²SCAN+rVV10": 1.72, "RPBE": 1.71, "rev-vdW-DF2": 1.63, "HSE06": 1.75}]}, {"quantity": "the mean energy of NH₂(surface) + HBr(g) → Br(surface) + NH₃(g), with the RPA, in eV"}]}